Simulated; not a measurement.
{"series": "Mo in place of Rh at the dislocations of Rh", "what_changes": "the dislocation", "about": "These values are gathered from the members' own records, and the series may have further members that aren't given here. A pair of members is compared in the methods that have both. The methods disagree on it if two put it in opposite orders, each by more than any stated margin, and it's otherwise too close to tell if one is within that margin. Signs are counted likewise. A percentage is null where the mean size is within the margin. Agreement between methods doesn't show that they're right.", "quantities": [{"quantity": "the binding energy at the best place found, in eV (positive for attraction)", "methods_and_checks": ["Plane-wave PAW DFT, on periodic arrays of dislocations 1 to 4 nm apart. PBEsol relaxed the structures, or RPBE those of Fe, Co and Ni, and the other methods are single points. This kind of calculation narrowly missed its check against measurements. r²SCAN gave 9 of 13 bindings within a factor of 1.5 (median error 18%), while H in Al, N in Fe, O in Ta and Ag in Al were 36 to 70% too weak. Differences between like cases had 13 of 16 signs right, but a median error of 53%, where 50% was allowed. That covers only the hosts Al, Fe, Ni, Cu, Ag, Ta and W."], "members": [{"member": "1/2⟨110⟩ edge dislocation", "RPBE": 0.2}, {"member": "1/2⟨110⟩ 60° dislocation", "RPBE": 0.2}]}]}